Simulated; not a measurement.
{"material": "a (110) superlattice of perovskite SrTiO₃ and SrSnO₃, with 1 and 1 planes of cations in turn, stress-free", "wanted": "its energy against competing phases", "series": ["a (110) superlattice of perovskite SrTiO₃ and another oxide, with 1 and 1 planes of cations in turn, stress-free: that oxide changes", "a (hkl) superlattice of perovskite SrTiO₃ and SrSnO₃, with 1 and 1 planes of cations in turn, stress-free: the layers' plane changes"], "method": "Plane-wave PAW DFT in VASP 6.6.1 (a patched build, r10), at 0 K and without spin, in a neutral periodic cell, Sr₈Ti₄Sn₄O₂₄. It has a cutoff of 600 eV, mostly the GW potentials, a correction for Pulay stress, and 8 k-points, moved a quarter of a step off Γ. The learned potential PET-MAD searched for distortions from 34 shaken starts, and PBEsol relaxed its lowest 3 minima and went on from the lowest. Each functional relaxed the atoms and the lattice itself, and went on downhill wherever a vibration at Γ was unstable, alone or with a strain, whose stiffness was taken from the learned potential. So only distortions with this cell's period were tried. Each other phase has its own search and relaxations, in a cell and on a k-mesh of its own. HSE06's energies are for the r²SCAN+rVV10 structures, as PBEsol's on a fine k-mesh plus the hybrid's change from it on a coarse one.", "definitions": "A formula unit is that of the undoped host, SrTiO₃, with its share of any added or missing atoms. Energies have no zero-point or thermal part, and no surfaces. A cell's framework is the bonds of the cations on Ti's sites, up to 1.3 times each one's mean length. The cell counts as its phase while it keeps most of the ideal framework's bonds, gains few others, and keeps roughly its shape, so it may be tilted, distorted, or rebuilt around a dopant. Coordinations are Hoppe's effective ones. Other compounds of these elements, which weren't tried, may lie lower.", "known_errors": ["These energies have no check against measurements for such oxides.", "No superlattice has a check against measurements.", "In four cases, finer k-meshes moved these energies by up to 1.5 meV per formula unit (6% of that difference), and HSE06's by up to 4 meV (1% of that one).", "The learned potential slightly favours polar forms. Of the first 135 cells that were searched again from another seed, two ended lower, by 1 and 4 meV per formula unit. "], "a_formula_unit_could_split_into": {"perovskite SrTiO₃": 0.5, "perovskite SrSnO₃": 0.5}, "its energy over the compounds into which it could split, in meV per formula unit": {"r²SCAN+rVV10": 53.1, "PBEsol": 58.0, "LDA": 65.7, "HSE06": 51.8, "methods_agree_on_the_sign": "yes"}, "each_phase_in_r²SCAN+rVV10": {"perovskite": {"space_group": "P2_1", "a_b_c_A": [3.962, 3.966, 3.997], "volume_per_formula_unit_A3": 62.82, "mean_bond_A_and_coordination": {"Sr": [2.724, 10.0], "Sn": [2.04, 6.0], "Ti": [1.941, 5.5]}, "framework's_bonds": {"ideal": 48, "lost": 0, "new": 0}, "largest_shift_from_an_ideal_site_A": 0.33, "HSE06_gap_eV": 4.77}, "perovskite SrTiO₃": {"space_group": "Cc", "a_b_c_A": [3.899, 3.899, 3.894], "volume_per_formula_unit_A3": 59.2, "mean_bond_A_and_coordination": {"Sr": [2.743, 11.7], "Ti": [1.949, 5.9]}, "framework's_bonds": {"ideal": 24, "lost": 0, "new": 0}, "largest_shift_from_an_ideal_site_A": 0.13, "HSE06_gap_eV": 3.49}, "perovskite SrSnO₃": {"space_group": "Pnma", "a_b_c_A": [4.039, 4.039, 4.034], "volume_per_formula_unit_A3": 65.81, "mean_bond_A_and_coordination": {"Sr": [2.672, 8.4], "Sn": [2.057, 6.0]}, "framework's_bonds": {"ideal": 24, "lost": 0, "new": 0}, "largest_shift_from_an_ideal_site_A": 0.4, "HSE06_gap_eV": 3.63}}, "run_times": ["a search with the learned potential PET-MAD, 3 runs (20 to 40 atoms): 63 to 285 s each on 16 vCPUs (AMD EPYC, Intel Xeon).", "PBEsol relaxation in VASP, 4 runs (40 atoms): 410 to 1,067 s each on 32 vCPUs (AMD EPYC).", "PBEsol forces on displaced atoms in VASP, 4 runs (40 atoms): 1,087 to 2,060 s each on 32 vCPUs (AMD EPYC, Intel Xeon).", "r²SCAN+rVV10 relaxation in VASP (40 atoms): 980 s on 32 vCPUs (AMD EPYC).", "PBEsol permittivity and Born charges by perturbation theory in VASP, 2 runs (40 atoms): 3,511 to 7,888 s each on 32 vCPUs (AMD EPYC).", "r²SCAN+rVV10 forces on displaced atoms in VASP, 4 runs (40 atoms): 1,003 to 1,425 s each on 32 vCPUs (AMD EPYC, Intel Xeon).", "r²SCAN+rVV10 relaxation under constant forces in VASP (40 atoms): 766 s on 32 vCPUs (AMD EPYC).", "r²SCAN+rVV10 levels on a fine mesh in VASP (40 atoms): 975 s on 32 vCPUs (AMD EPYC).", "PBEsol relaxation under constant forces in VASP (40 atoms): 480 s on 32 vCPUs (AMD EPYC).", "PBEsol levels on a fine mesh in VASP, 2 runs (40 atoms): 523 to 698 s each on 32 vCPUs (AMD EPYC).", "LDA relaxation in VASP (40 atoms): 491 s on 32 vCPUs (AMD EPYC).", "LDA forces on displaced atoms in VASP, 2 runs (40 atoms): 229 to 1,924 s each on 32 vCPUs (AMD EPYC).", "LDA permittivity and Born charges by perturbation theory in VASP (40 atoms): 2,010 s on 32 vCPUs (AMD EPYC).", "LDA relaxation under constant forces in VASP (40 atoms): 295 s on 32 vCPUs (Intel Xeon).", "LDA levels on a fine mesh in VASP (40 atoms): 626 s on 32 vCPUs (Intel Xeon).", "HSE06 single point in VASP, 3 runs (20 to 40 atoms): 371 to 1,333 s each on 32 vCPUs (AMD EPYC, Intel Xeon).", "dielectric-dependent hybrid single point in VASP (40 atoms): 788 s on 32 vCPUs (Intel Xeon).", "PBEsol relaxation in VASP, 4 runs (20 atoms): 125 to 316 s each on 16 vCPUs (AMD EPYC, Intel Xeon).", "PBEsol forces on displaced atoms in VASP, 4 runs (20 atoms): 845 to 1,289 s each on 16 vCPUs (AMD EPYC).", "r²SCAN+rVV10 relaxation in VASP, 3 runs (20 atoms): 293 to 1,237 s each on 16 vCPUs (AMD EPYC).", "PBEsol permittivity and Born charges by perturbation theory in VASP, 2 runs (20 atoms): 1,308 to 2,349 s each on 16 vCPUs (AMD EPYC).", "r²SCAN+rVV10 forces on displaced atoms in VASP, 6 runs (20 atoms): 593 to 982 s each on 16 vCPUs (AMD EPYC).", "LDA relaxation in VASP, 2 runs (20 atoms): 261 to 856 s each on 16 vCPUs (AMD EPYC).", "LDA forces on displaced atoms in VASP, 4 runs (20 atoms): 135 to 669 s each on 16 vCPUs (AMD EPYC).", "PBEsol levels on a fine mesh in VASP, 2 runs (20 atoms): 176 to 277 s each on 16 vCPUs (AMD EPYC)."]}